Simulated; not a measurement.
{"formula": "Ba2Zr6PCl17", "space_group": "I4/m", "property": "band gap", "method": {"name": "HSE06, without phonons or spin–orbit coupling", "program": "dft", "known_error": "We have no test on such magnets, and in our tests on 44 magnetic insulators of 3d metals HSE06 missed the measured gap by 0.7 eV on average."}, "notes": ["Coordinates of k are in the reciprocal axes of the conventional cell.", "The remaining notes are on the crystal's structure and ground state.", "r²SCAN+rVV10 can choose the wrong magnetic order, or give one to a crystal that really has none."], "values": {"band_gap_eV": 0.84, "gap_type": "indirect", "valence_top_at": "zone-boundary point k = (0.5, 0.5, 0.5)", "conduction_bottom_at": "Γ", "least_direct_gap_eV": 0.88, "least_direct_gap_at": "zone-boundary point k = (0.5, 0.5, 0)", "sizes_of_the_largest_moments_within_atomic_spheres_μB": {"Zr": 0.32}}, "structure": {"cell": {"a": 11.43, "c": 10.024}, "sites": [["Ba", "4d", 0, 0.5, 0.25], ["Zr", "4e", 0, 0, 0.24], ["Zr", "8h", 0.0807, 0.1928, 0], ["P", "2a", 0, 0, 0], ["Cl", "2b", 0, 0, 0.5], ["Cl", "8h", 0.1484, 0.4093, 0], ["Cl", "8h", 0.1212, 0.7048, 0], ["Cl", "16i", 0.0842, 0.2124, 0.2559]], "relaxed_in": "r²SCAN+rVV10", "starting_structure": "a guess, made by putting other elements into another crystal's structure, and relaxing or resizing it with learned potentials"}, "ground_state": {"method": "r²SCAN+rVV10", "program": "dft", "energy_above_hull_meV_per_atom": 45, "band_gap_eV": 0.48, "magnetic_order": "antiferromagnetic"}, "run_times": {"this_property": ["HSE06 single point with band energies (26 atoms, 16 k-points, bands at 4 k-points, spin-polarised): 5.5 min on 16 vCPUs (Intel Xeon)."]}}